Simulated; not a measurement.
{"series": "Ordered monolayers: R = 1H,1H,2H,2H-perfluorodecyl; bare NiAl(110); 2.89 molecules per nm²", "what_changes": "the head", "about": "These values are gathered from the members' own records, and the series may have further members that aren't given here. A pair of members is compared in the methods that have both. The methods disagree on it if two put it in opposite orders, each by more than any stated margin, and it's otherwise too close to tell if one is within that margin. Signs are counted likewise. A percentage is null where the mean size is within the margin. Agreement between methods doesn't show that they're right.", "quantities": [{"quantity": "the energy of the equation, per molecule, in eV", "methods_and_checks": ["Plane-wave PAW DFT in VASP 6.6.1, at 0 K with no vibrations. rev-vdW-DF2 relaxed the structures, and r²SCAN+rVV10, optB88-vdW and BEEF-vdW are single points on those. These calculations missed our marks against measured monolayers, as their changes of work function are off by 69 to 87%, mostly too negative, and their energies are unchecked. A second, harder search of 55 random layers found a packing over 0.1 eV lower for 3 of them, by up to 0.3 eV (16%). It moved their changes of work function, which depend strongly on the packing, by about 0.14 eV (12%) on average, and by up to 1.6 eV."], "members": [{"member": "R–COOH → RCOO* + ½ H₂", "rev-vdW-DF2": -2.16, "r²SCAN+rVV10": -2.37, "optB88-vdW": -2.8, "BEEF-vdW": -2.22}, {"member": "R–C≡CH → RCC* + ½ H₂", "rev-vdW-DF2": -1.84, "r²SCAN+rVV10": -2.28, "optB88-vdW": -2.22, "BEEF-vdW": -1.52}, {"member": "R–NH₂ → RNH₂*", "rev-vdW-DF2": -1.58, "r²SCAN+rVV10": -1.87, "optB88-vdW": -2.09, "BEEF-vdW": -1.45}, {"member": "R–OH → RO* + ½ H₂", "rev-vdW-DF2": -1.5, "r²SCAN+rVV10": -1.73, "optB88-vdW": -2.07, "BEEF-vdW": -1.42}, {"member": "R–PO(OH)₂ → RPO₃* + H₂", "rev-vdW-DF2": -2.83, "r²SCAN+rVV10": -3.02, "optB88-vdW": -3.55, "BEEF-vdW": -2.73}, {"member": "R–PO(OH)₂ → RPO₃H* + ½ H₂", "rev-vdW-DF2": -2.9, "r²SCAN+rVV10": -3.14, "optB88-vdW": -3.58, "BEEF-vdW": -2.83}, {"member": "R–SH → RS* + ½ H₂", "rev-vdW-DF2": -1.73, "r²SCAN+rVV10": -2.01, "optB88-vdW": -2.21, "BEEF-vdW": -1.56}, {"member": "R–SO₃H → RSO₃* + ½ H₂", "rev-vdW-DF2": -2.44, "r²SCAN+rVV10": -2.66, "optB88-vdW": -3.11, "BEEF-vdW": -2.43}], "agreement": {"margin": 0.1, "all methods": {"on_each_member's_sign": {"agree": 8, "disagree": 0}, "on_each_pair's_order": {"agree": 22, "disagree": 0, "too_close_to_tell": 6}}, "r²SCAN+rVV10 against rev-vdW-DF2": {"on_each_member's_sign": {"agree": 8, "disagree": 0}, "on_each_pair's_order": {"agree": 25, "disagree": 0, "too_close_to_tell": 3}, "mean_difference": -0.262, "mean_absolute_difference_as_percent_of_the_mean_size": 12.4, "mean_absolute_difference_in_changes_between_members_as_percent_of_their_mean_size": 12.6}, "optB88-vdW against rev-vdW-DF2": {"on_each_member's_sign": {"agree": 8, "disagree": 0}, "on_each_pair's_order": {"agree": 25, "disagree": 0, "too_close_to_tell": 3}, "mean_difference": -0.581, "mean_absolute_difference_as_percent_of_the_mean_size": 27.4, "mean_absolute_difference_in_changes_between_members_as_percent_of_their_mean_size": 21.2}, "BEEF-vdW against rev-vdW-DF2": {"on_each_member's_sign": {"agree": 8, "disagree": 0}, "on_each_pair's_order": {"agree": 23, "disagree": 0, "too_close_to_tell": 5}, "mean_difference": 0.102, "mean_absolute_difference_as_percent_of_the_mean_size": 5.5, "mean_absolute_difference_in_changes_between_members_as_percent_of_their_mean_size": 19.8}}}, {"quantity": "the change of work function, in eV", "methods_and_checks": ["Plane-wave PAW DFT in VASP 6.6.1, at 0 K with no vibrations. rev-vdW-DF2 relaxed the structures, and r²SCAN+rVV10, optB88-vdW and BEEF-vdW are single points on those. These calculations missed our marks against measured monolayers, as their changes of work function are off by 69 to 87%, mostly too negative, and their energies are unchecked. A second, harder search of 55 random layers found a packing over 0.1 eV lower for 3 of them, by up to 0.3 eV (16%). It moved their changes of work function, which depend strongly on the packing, by about 0.14 eV (12%) on average, and by up to 1.6 eV."], "members": [{"member": "R–COOH → RCOO* + ½ H₂", "rev-vdW-DF2": 0.14, "r²SCAN+rVV10": 0.03, "optB88-vdW": 0.17, "BEEF-vdW": 0.22}, {"member": "R–C≡CH → RCC* + ½ H₂", "rev-vdW-DF2": 0.08, "r²SCAN+rVV10": -0.01, "optB88-vdW": 0.12, "BEEF-vdW": 0.15}, {"member": "R–NH₂ → RNH₂*", "rev-vdW-DF2": -0.87, "r²SCAN+rVV10": -0.95, "optB88-vdW": -0.87, "BEEF-vdW": -0.83}, {"member": "R–OH → RO* + ½ H₂", "rev-vdW-DF2": -0.6, "r²SCAN+rVV10": -0.68, "optB88-vdW": -0.6, "BEEF-vdW": -0.54}, {"member": "R–PO(OH)₂ → RPO₃* + H₂", "rev-vdW-DF2": 0.11, "r²SCAN+rVV10": 0.02, "optB88-vdW": 0.15, "BEEF-vdW": 0.22}, {"member": "R–PO(OH)₂ → RPO₃H* + ½ H₂", "rev-vdW-DF2": -0.07, "r²SCAN+rVV10": -0.15, "optB88-vdW": -0.05, "BEEF-vdW": -0.01}, {"member": "R–SH → RS* + ½ H₂", "rev-vdW-DF2": -0.04, "r²SCAN+rVV10": -0.13, "optB88-vdW": 0.0, "BEEF-vdW": 0.05}, {"member": "R–SO₃H → RSO₃* + ½ H₂", "rev-vdW-DF2": 0.33, "r²SCAN+rVV10": 0.28, "optB88-vdW": 0.33, "BEEF-vdW": 0.41}], "agreement": {"margin": 0.3, "all methods": {"on_each_member's_sign": {"agree": 2, "disagree": 0, "too_close_to_tell": 6}, "on_each_pair's_order": {"agree": 14, "disagree": 0, "too_close_to_tell": 14}}, "r²SCAN+rVV10 against rev-vdW-DF2": {"on_each_member's_sign": {"agree": 2, "disagree": 0, "too_close_to_tell": 6}, "on_each_pair's_order": {"agree": 14, "disagree": 0, "too_close_to_tell": 14}, "mean_difference": -0.0838, "mean_absolute_difference_as_percent_of_the_mean_size": null, "mean_absolute_difference_in_changes_between_members_as_percent_of_their_mean_size": 4.0}, "optB88-vdW against rev-vdW-DF2": {"on_each_member's_sign": {"agree": 3, "disagree": 0, "too_close_to_tell": 5}, "on_each_pair's_order": {"agree": 14, "disagree": 0, "too_close_to_tell": 14}, "mean_difference": 0.0212, "mean_absolute_difference_as_percent_of_the_mean_size": null, "mean_absolute_difference_in_changes_between_members_as_percent_of_their_mean_size": 4.8}, "BEEF-vdW against rev-vdW-DF2": {"on_each_member's_sign": {"agree": 3, "disagree": 0, "too_close_to_tell": 5}, "on_each_pair's_order": {"agree": 14, "disagree": 0, "too_close_to_tell": 14}, "mean_difference": 0.0737, "mean_absolute_difference_as_percent_of_the_mean_size": null, "mean_absolute_difference_in_changes_between_members_as_percent_of_their_mean_size": 5.6}}}]}